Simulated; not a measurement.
{"formula": "ZrPd6Ag", "space_group": "P4/mmm", "property": "orbital make-up of the electronic states", "method": {"name": "r²SCAN, with Löwdin's projections of the states", "program": "our DFT code", "known_error": "In our tests on 61 crystals, our DFT code and VASP agreed within 0.05 eV on a centre and 1 point on a share nine times in ten, but another choice of orbitals often changes a share by 10 to 60% of itself, and typically moves a centre by 0.1 eV, or by 0.3 for an early metal's d and 0.7 for a metal's p."}, "notes": ["Our DFT code projects the states on free atoms' orbitals, made orthogonal by Löwdin's method, and our own script averages over energy, so counts and shares are approximate.", "A shell's centre is the mean energy of the middle 80% of its filled states, over all its element's atoms, and its marks are the means around their 10% and 90% points. Its count includes its share of the bonds, so a formally empty shell has one too.", "Energies are from the Fermi level, and states are counted down to −12 eV, or −17 for Zr 4d. A shell may have gaps between its marks, so its centre is a mean and needn't be a level. Weight in a distant band can pull a mark far out, and the centre too.", "Densities of states are of both spins, and are converged to about 5%, except beside narrow peaks and in dips. Those at the Fermi level are averaged over about 0.1 eV, so beside a steep edge they take in its tail.", "The rest of the states lies in shells that aren't named, such as most elements' outer s, or in no orbital, as between the atoms. Most metals' empty p shells aren't projected on, so their neighbours' counts and shares take in part of that weight."], "structure": {"cell": {"a": 5.638, "c": 3.964}, "sites": [["Zr", "1a", 0, 0, 0], ["Pd", "2f", 0, 0.5, 0], ["Pd", "4k", 0.2486, 0.2486, 0.5], ["Ag", "1c", 0.5, 0.5, 0]], "relaxed_in": "r²SCAN", "starting_structure": "a guess, made by putting other elements into another crystal's structure, and relaxing or resizing it with learned potentials"}, "values": {"filled_shells": {"Zr 4d": {"electrons_per_atom": 2.7, "centre_eV": -3.0, "lower_mark_eV": -4.8, "upper_mark_eV": -0.7}, "Pd 4d": {"electrons_per_atom": 9.3, "centre_eV": -2.58, "lower_mark_eV": -4.6, "upper_mark_eV": -0.8}, "Ag 4d": {"electrons_per_atom": 9.8, "centre_eV": -4.29, "lower_mark_eV": -5.3, "upper_mark_eV": -2.0}}, "states_at_the_fermi_level_per_eV_per_atom": 0.62, "mean_states_per_eV_per_atom_in_ranges_from_the_fermi_level": {"−1.5 to 0 eV": 1.33, "−0.3 to 0 eV": 0.91, "0 to 0.3 eV": 0.4, "0 to 1.5 eV": 0.24}, "shares_at_the_fermi_level_percent": {"Pd 4d": 74, "Zr 4d": 7, "Ag 4d": 2, "the rest": 17}, "states_at_the_fermi_level_per_eV_per_atom_of_its_element": {"Zr 4d": 0.35, "Pd 4d": 0.61, "Ag 4d": 0.11}}, "ground_state": {"method": "r²SCAN", "program": "our DFT code", "energy_above_hull_meV_per_atom": 9, "magnetic_order": "none"}, "notes_on_the_results": {"notes": ["Within 1.5 eV of the Fermi level the density of states, per eV and atom and averaged over about 0.1 eV, is highest (2.26) at the lower end of that range. Within 1.5 eV of the Fermi level it is lowest (0.14) at +1.35 eV."]}, "run_times": {"this_property": ["Our DFT code, r²SCAN single point with density of states (8 atoms, 441 k-points, 2,448-point k-mesh for the density of states): 18 s on 16 vCPUs (AMD EPYC)."]}}